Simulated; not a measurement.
{"property": "ideal tensile strength", "host": "WC", "host_structure": "WC-type", "load": "tension along [1 0 -1 1]", "series": ["Ideal strengths of WC-type WC", "The ideal strength of WC-type crystals in tension along [1 0 -1 1]"], "definition": "The crystal is stretched along [1 0 -1 1], which is z, with its atoms and the other five stresses relaxed. The x axis is along [-1 2 -1 0]. The ideal strength is the first peak of the true stress against the engineering strain, along a path that keeps the cell's periodicity and the symmetry that the load leaves. It is an upper bound for a crystal with no defects, and real ones usually fail far below it.", "method": "r²SCAN, PBEsol and RPBE each relaxed the crystal and followed its own path, in VASP 6.6.1 (a patched build), in a cell of 2 atoms with 9,261 k-points and Methfessel–Paxton smearing of 0.2 eV. All values are from plane waves to 600 eV and the PAW datasets W_sv_GW and C_GW_new. Stresses were corrected for the basis's Pulay stress. An optimiser of ours relaxed whatever the load's symmetry leaves free, until what was left should change the stress by about 1% or 0.02 GPa, though a point, even the peak, can be some 6% high where the crystal is about to give way. The highest point was then nudged, within that symmetry, and relaxed again more tightly. A fall of under 2% or 0.12 GPa isn't counted as a peak. The peak is the highest calculated point, so its strain can be off by half a step, and its stress can be about 2% low. The runs had no spin, and at the highest stress a start from parallel moments found no lower state. r²SCAN's path was tested near its highest stress, and further back if it was unstable there. The test took the phonons by finite displacements (Phonopy), at the 16 wavevectors of a supercell of 32 atoms with 192 k-points, and long waves in every direction from the elastic constants under that stress. It misses instabilities at other wavevectors, and any that has healed by that strain. Wavevectors are in the conventional cell's reciprocal vectors. There is no spin–orbit coupling, zero-point motion or temperature.", "known_errors": "On the cases calculated so far, the main method missed its check against published measurements, most of them taken from abstracts or at second hand: the limit in tension should be at least the strength of the best whiskers, nanowires and sheets, and was 2.4 times that at the median of 31 axes. But it was over 10% below in 5, mostly fcc metals along [1 1 0], whose measurements are themselves doubtful. Over all, the order was right in 84% of the pairs whose measurements differ by over 30%. In a sample of cases, a finer k-mesh with less smearing moved most peaks by under 1%, but several metals' by up to 7%. Where a curve pauses, the mesh can also decide whether that pause counts as the first peak, and so change the value severalfold. Single points in a second code, our DFT code, on the same structures gave most peak stresses within 2%, and all over 1 GPa within 6%. A metal's first slope is less certain than its peak. ", "peak_stress_GPa": {"r2SCAN": 48.4, "PBEsol": 49.6, "RPBE": 43.8}, "agreement": "The methods span 5.8 GPa, or 12% of their mean size.", "strain_at_the_peak_percent": {"r2SCAN": 12.5, "PBEsol": 12.5, "RPBE": 12.5}, "how_the_path_ends": {"r2SCAN, PBEsol and RPBE": "The stress passes through a smooth peak."}, "earlier_instability": "In r²SCAN no tested phonon or long wave is clearly unstable at a strain of 10.0%, where the stress is 96% of its highest.", "peak_stress_over_modulus_under_this_load_r2SCAN": 0.071, "unstrained_crystal": {"space_group": "P-6m2 (187)", "conventional_cell_to_which_the_indices_refer": {"r2SCAN": {"a_ang": 2.912, "c_ang": 2.836, "gamma": 120.0}, "PBEsol": {"a_ang": 2.899, "c_ang": 2.828, "gamma": 120.0}, "RPBE": {"a_ang": 2.933, "c_ang": 2.857, "gamma": 120.0}}, "modulus_under_this_load_from_the_elastic_constants_r2SCAN_GPa": 682, "the_same_from_a_parabola_through_the_path's_first_three_points_r2SCAN_GPa": 682, "structure_r2SCAN": {"cell_ang": [[-1.456, -1.236, 2.198], [2.912, 0.0, 0.0], [0.0, 2.472, 1.39]], "atoms_ang": ["W 0.000 0.000 0.000", "C 1.456 0.824 1.428"]}}, "path_r2SCAN": {"columns": ["strain_percent", "stress_GPa", "energy_meV_per_atom", "volume_change_percent", "strain_along_x_percent", "strain_along_y_percent", "the_W–C_bond_that_stretches_most_ang"], "rows": ["0.0 | 0.0 | 0.0 | 0.0 | 0.0 | 0.0 | 2.199", "1.0 | 6.67 | 2.2 | 0.6 | -0.3 | -0.2 | 2.218", "2.5 | 16.1 | 13.2 | 1.5 | -0.6 | -0.4 | 2.248", "5.0 | 29.6 | 50.2 | 3.0 | -1.1 | -0.8 | 2.305", "7.5 | 40.0 | 105.5 | 4.5 | -1.5 | -1.3 | 2.369", "10.0 | 46.5 | 173.8 | 5.9 | -1.8 | -1.9 | 2.454", "12.5 | 48.4 | 248.1 | 7.2 | -2.1 | -2.7 | 2.554", "13.8 | 47.4 | 285.2 | 7.8 | -2.2 | -3.1 | 2.61", "15.0 | 45.9 | 320.9 | 8.2 | -2.3 | -3.7 | 2.664"]}, "tests_of_stability_r2SCAN": {"columns": ["strain_percent", "lowest_phonon", "stiffness_of_the_softest_long_wave_GPa"], "rows": ["10.0 | 3.76 THz at q = (0.5, 0, 0) | 96.7"]}, "path_PBEsol_strain_percent_and_stress_GPa": "0.0 0.03; 1.0 6.68; 2.5 16.1; 5.0 29.7; 7.5 40.5; 10.0 47.6; 12.5 49.6; 13.8 48.9; 15.0 47.2", "path_RPBE_strain_percent_and_stress_GPa": "0.0 0.0; 1.0 6.14; 2.5 14.8; 5.0 27.2; 7.5 36.6; 10.0 42.6; 12.5 43.8; 13.8 42.7; 15.0 41.2", "at_the_highest_stress_r2SCAN": {"space_group": "Cm (8)", "stresses_xx_yy_zz_yz_xz_xy_GPa_tension_positive": [-0.02, 0.02, 48.4, 0.01, 0.0, 0.0], "bonds_in_the_cell_with_their_lengths_unstrained_and_here_ang": ["1 W–C: 2.20 to 2.55", "2 W–C: 2.20 to 2.22", "2 W–C: 2.20 to 2.18", "1 W–C: 2.20 to 2.17"], "structure": {"cell_ang": [[-1.425, -1.203, 2.467], [2.851, 0.0, 0.0], [0.0, 2.406, 1.575]], "atoms_ang": ["W 0.000 0.025 0.041", "C 1.425 0.777 1.569"]}}, "run_times": ["r²SCAN relaxation of the crystal, in VASP (2 atoms): 256 s on 16 vCPUs (AMD EPYC).", "r²SCAN relaxations along the path, in VASP (2 atoms): 1,414 s on 16 vCPUs (AMD EPYC).", "r²SCAN single point at the peak, and a trial of moments, in VASP (2 atoms): 374 s on 16 vCPUs (AMD EPYC).", "r²SCAN phonons and stiffness of the unstrained crystal, in VASP (32 atoms): 1,684 s on 32 vCPUs (Intel Xeon).", "r²SCAN phonons and stiffness of the strained crystal, in VASP (32 atoms): 8,753 s on 32 vCPUs (AMD EPYC).", "PBEsol relaxation of the crystal, in VASP (2 atoms): 64 s on 16 vCPUs (AMD EPYC).", "PBEsol relaxations along the path, in VASP (2 atoms): 715 s on 16 vCPUs (AMD EPYC).", "RPBE relaxation of the crystal, in VASP (2 atoms): 47 s on 16 vCPUs (AMD EPYC).", "RPBE relaxations along the path, in VASP (2 atoms): 817 s on 16 vCPUs (Intel Xeon)."]}